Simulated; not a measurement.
{"series": "Adsorption of SiH3(NMe2) on hexagonal La₂O₃(0001)", "what_changes": "how the surface is ended", "about": "These values are gathered from the members' own records, and the series may have further members that aren't given here. A pair of members is compared in the methods that have both. The methods disagree on it if two put it in opposite orders, each by more than any stated margin, and it's otherwise too close to tell if one is within that margin. Signs are counted likewise. A percentage is null where the mean size is within the margin. Agreement between methods doesn't show that they're right.", "quantities": [{"quantity": "adsorption energy, in eV", "methods_and_checks": ["Plane-wave PAW DFT, with one adsorbate in a periodic slab's cell. A learned potential proposed the poses, r²SCAN+rVV10 relaxed the best, and the other functionals took its lowest structure, which they relaxed again on metals and left as it was elsewhere, so another form may be lower in them. Each value is for the lowest structure found in which the adsorbate stays whole, counted from the clean slab and the free adsorbate, and is negative for binding. A member that reacted in every start, or in effect in its lowest structure, is missing. Reactions weren't searched for and no barrier was calculated, so a member with no remark on a lower product may be only metastable too. Members can also differ in their cell, as each one's coverage shows, and unlike surfaces in their slab's thickness and in how fully they're ended."], "members": [{"member": "bare hexagonal La₂O₃(0001)", "note": "0.8 per nm²; N bonded to the surface's La at 2.61 Å; its class is unchecked against measurements", "r²SCAN+rVV10": -1.28, "rev-vdW-DF2": -0.97, "RPBE-D3": -0.84, "HSE06-D3": -1.59, "ωB97M-V": -1.26}, {"member": "fluorinated hexagonal La₂O₃(0001), with 15.0 F per nm²", "note": "0.8 per nm²; N bonded to the surface's La at 2.75 Å; counted from a metastable form of the clean slab; its class is unchecked against measurements", "r²SCAN+rVV10": -1.01, "rev-vdW-DF2": -0.88, "RPBE-D3": -0.86, "HSE06-D3": -1.08, "ωB97M-V": -1.05}, {"member": "hydroxylated hexagonal La₂O₃(0001), with 10.0 OH per nm²", "note": "0.8 per nm²; Si bonded to the surface's O at 1.75 Å, hydrogen-bonded; counted from a metastable form of the clean slab; its class is unchecked against measurements", "r²SCAN+rVV10": -0.97, "rev-vdW-DF2": -0.76, "RPBE-D3": -0.74, "HSE06-D3": -1.19, "ωB97M-V": -0.9}], "agreement": {"margin": 0.05, "all methods": {"on_each_member's_sign": {"agree": 3, "disagree": 0}, "on_each_pair's_order": {"agree": 1, "disagree": 1, "too_close_to_tell": 1}}, "rev-vdW-DF2 against r²SCAN+rVV10": {"on_each_member's_sign": {"agree": 3, "disagree": 0}, "on_each_pair's_order": {"agree": 2, "disagree": 0, "too_close_to_tell": 1}, "mean_difference": 0.217, "mean_absolute_difference_as_percent_of_the_mean_size": 19.9, "mean_absolute_difference_in_changes_between_members_as_percent_of_their_mean_size": 58.1}, "RPBE-D3 against r²SCAN+rVV10": {"on_each_member's_sign": {"agree": 3, "disagree": 0}, "on_each_pair's_order": {"agree": 1, "disagree": 0, "too_close_to_tell": 2}, "mean_difference": 0.273, "mean_absolute_difference_as_percent_of_the_mean_size": 25.2, "mean_absolute_difference_in_changes_between_members_as_percent_of_their_mean_size": 93.5}, "HSE06-D3 against r²SCAN+rVV10": {"on_each_member's_sign": {"agree": 3, "disagree": 0}, "on_each_pair's_order": {"agree": 2, "disagree": 0, "too_close_to_tell": 1}, "mean_difference": -0.2, "mean_absolute_difference_as_percent_of_the_mean_size": 18.4, "mean_absolute_difference_in_changes_between_members_as_percent_of_their_mean_size": 77.4}, "ωB97M-V against r²SCAN+rVV10": {"on_each_member's_sign": {"agree": 3, "disagree": 0}, "on_each_pair's_order": {"agree": 2, "disagree": 0, "too_close_to_tell": 1}, "mean_difference": 0.0167, "mean_absolute_difference_as_percent_of_the_mean_size": 4.0, "mean_absolute_difference_in_changes_between_members_as_percent_of_their_mean_size": 35.5}}}]}